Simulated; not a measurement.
{"formula": "Mg2HfRh3", "space_group": "P-3m1", "property": "orbital make-up of the electronic states", "method": {"name": "r²SCAN, with Löwdin's projections of the states", "program": "our DFT code", "known_error": "In our tests on 61 crystals, our DFT code and VASP agreed within 0.05 eV on a centre and 1 point on a share nine times in ten, but another choice of orbitals often changes a share by 10 to 60% of itself, and typically moves a centre by 0.1 eV, or by 0.3 for an early metal's d and 0.7 for a metal's p."}, "notes": ["Our DFT code projects the states on free atoms' orbitals, made orthogonal by Löwdin's method, and our own script averages over energy, so counts and shares are approximate.", "A shell's centre is the mean energy of the middle 80% of its filled states, over all its element's atoms, and its marks are the means around their 10% and 90% points. Its count includes its share of the bonds, so a formally empty shell has one too.", "Energies are from the Fermi level, and states are counted down to −12 eV, or −17 for Hf 5d. A shell may have gaps between its marks, so its centre is a mean and needn't be a level. Weight in a distant band can pull a mark far out, and the centre too.", "Densities of states are of both spins, and are converged to about 5%, except beside narrow peaks and in dips. Those at the Fermi level are averaged over about 0.1 eV, so beside a steep edge they take in its tail.", "These states are calculated without spin–orbit coupling, which would split Hf 5d."], "caution": "Some of these results are doubtful; see the notes after them.", "values": {"filled_shells": {"Hf 5d": {"electrons_per_atom": 2.9, "centre_eV": -3.04, "lower_mark_eV": -4.5, "upper_mark_eV": -1.0}, "Rh 4d": {"electrons_per_atom": 8.6, "centre_eV": -2.45, "lower_mark_eV": -4.0, "upper_mark_eV": -1.1}}, "states_at_the_fermi_level_per_eV_per_atom": 0.25, "mean_states_per_eV_per_atom_in_ranges_from_the_fermi_level": {"−1.5 to 0 eV": 0.73, "−0.3 to 0 eV": 0.34, "0 to 0.3 eV": 0.21, "0 to 1.5 eV": 0.38}, "shares_at_the_fermi_level_percent": {"Rh 4d": 42, "Hf 5d": 18, "the rest": 40}, "states_at_the_fermi_level_per_eV_per_atom_of_its_element": {"Hf 5d": 0.28, "Rh 4d": 0.21}}, "structure": {"cell": {"a": 4.449, "c": 5.415}, "sites": [["Mg", "2d", "1/3", "2/3", 0.343], ["Hf", "1a", 0, 0, 0], ["Rh", "1b", 0, 0, 0.5], ["Rh", "2d", "1/3", "2/3", 0.8356]], "relaxed_in": "r²SCAN", "starting_structure": "a guess, made by putting other elements into another crystal's structure, and relaxing or resizing it with learned potentials"}, "ground_state": {"method": "r²SCAN", "program": "our DFT code", "energy_above_hull_meV_per_atom": 0, "magnetic_order": "none"}, "notes_on_the_results": {"notes": ["Within 1.5 eV of the Fermi level the density of states, per eV and atom and averaged over about 0.1 eV, is highest (1.67) at the lower end of that range. Within 1.5 eV of the Fermi level it is lowest (0.18) at +0.70 eV.", "The rest of the states lies in shells that aren't named, such as most elements' outer s, or in no orbital, as between the atoms. At the Fermi level it is so large that the named shells are a poor description. Most metals' empty p shells aren't projected on, so their neighbours' counts and shares take in part of that weight."]}, "run_times": {"this_property": ["Our DFT code, r²SCAN single point with density of states (6 atoms, 567 k-points, 3,468-point k-mesh for the density of states): 13 s on 16 vCPUs (AMD EPYC)."]}}